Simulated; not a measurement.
{"material": "P6₃/mmc Mg(0001) on P4/nmm AgLaOS(001)", "family": "metals on semiconductors and insulators", "design": {"substrate": "AgLaOS", "film": "Mg", "fit": 1}, "method": "One abrupt interface between two stoichiometric slabs in vacuum, at 0 K, with the film strained to the substrate. Indices are on the axes of each space group's standard setting. Each crystal was relaxed beforehand in r²SCAN+rVV10 in VASP. The learned potential PET-MAD ranked its faces and endings, and with D3 chose the arrangement, and but for magnetic metals and some other magnets set the film's thinning and inner displacements and each slab's far face, which DFT holds as they are. r²SCAN+rVV10 in our DFT code (PAW, 480 eV, dipole correction) relaxed up to 6 Å on each side of the interface, and the same atoms of each slab alone, for up to three pairs of endings. The values are those of the pair with the highest work of separation less the cost of its two cuts, which is the potential's less what the bare slabs gain in DFT. That pair's bare substrate is then looked up in a table, made once beforehand, of the slabs that this library's calculations relaxed for the same cut of that face. The lowest in the same cell and on the same k-mesh is taken, unless one on another mesh, or in a smaller cell that tiles this one, is clearly lower. Any with more paired anions is passed over. The table's slab is run as it stands, in this cell and on this k-mesh, and here it's 0.13 J/m² lower than the search's own. So the work of separation, the substrate's bare levels and the dipole are that slab's. The bare film is the search's own, and may not be its lowest. The field that carries the joined cell's band edges to the interface is still fitted with the search's own slab. Band edges are those of the unstrained bulk crystals in HSE06, plus any spin–orbit shift, lined up by the atoms' potentials in each slab's middle, and followed to the interface along any field there. The spin–orbit shifts of AgLaOS are from r²SCAN in VASP.", "check_against_measurements": {"summary": "The barriers were compared with published measurements on 249 pairs, whatever face was measured and with a pair's two barriers related by its measured gap, and were 0.45 eV off for electrons and 0.53 for holes (root mean square), with the largest misses on wide gaps. Their differences between two substrates under one metal beat predicting none, though for electrons only narrowly without the gaps of over 5 eV, but those between two metals on one substrate didn't: they were 0.44 eV off against 0.38, though 70% of those measured at 0.2 eV or more had the right sign. The works were compared with those of 62 pairs, mostly from liquid drops on ceramics or glass and then raised by 28% (the median by which the solid metals' calculated surface energies exceed their liquids' measured surface tensions), and were 0.76 J/m² too high on average, most of all on nitrides, SiC and diamond, and their differences were worse than predicting none (1.04 against 0.54 J/m²). The dipole is unchecked. Where two metals' barriers were calculated to differ by 0.65 eV or more, the measured difference was typically a third of that, so a ranking of metals is the calculation's, and may not hold in real contacts. The 25 electron barriers that were calculated at 0.6 eV or less, with 1.5 eV or more for holes, were 0.5 eV too low on average. About a fifth of the library was added after this comparison: most of its magnets, ordered alloys and semimetals, every crystal of over 24 atoms, and those with Pr, Nd or a noble gas. Eleven electron barriers with those metals, seven of them Cr's, were then 0.77 eV off, or 0.43 without Cr on BN, which was 2.2 eV too low. Three more were stopped unfinished.", "properties": {"electron barrier": {"bar": "missed, with an error in a change of substrate of 0.63 eV, against a bar of 0.40 and 1.31 for predicting no change", "least_change_taken_as_resolved": "0.65 eV"}, "hole barrier": {"bar": "missed, with an error in a change of substrate of 0.80 eV, against a bar of 0.40 and 1.71 for predicting no change", "least_change_taken_as_resolved": "0.8 eV"}}, "failed": {"a barrier's change between two metals on one substrate": "an error of 0.44 eV, against a bar of 0.40 and 0.38 for predicting no change", "work of separation": "an error in a change of 1.04 J/m², against a bar of 0.45 and 0.54 for predicting no change"}}, "known_limit": "Against measurements of liquid metals on crystals with a gap, this method's works of separation did worse than predicting no change. They are those of ideal, clean faces, and can be many times the measured ones, above all on diamond, SiC and nitrides.", "warnings": ["Nothing tests how far the two crystals would react in time, or whether this interface could be grown. Other faces, endings or oxygen contents can give very different values."], "caution": "Some of these results are doubtful; see the notes after them.", "substrate": {"formula": "AgLaOS", "space_group": "P4/nmm", "lattice_lengths_A": [4.052, 4.052, 9.009], "face": "(001)", "cells_in_the_ending": 1, "outer_planes_before_relaxing": "Ag, S at 1.7 Å (the cut goes through a plane of Ag₂, and leaves it partly filled, with Ag)", "on_the_relaxed_bare_face": "each element's outermost atom lies at a depth of 0.0 Å for S, 1.2 Å for Ag, 4.1 Å for La and 5.3 Å for O", "hse06_gap_eV": 2.39, "r2scan_rvv10_gap_without_spin_orbit_coupling_eV": 1.77, "spin_orbit_coupling_included": true, "bare_ionisation_energy_eV": null, "bare_electron_affinity_eV": null}, "film": {"formula": "Mg", "space_group": "P6_3/mmc", "lattice_lengths_A": [3.142, 3.142, 5.236], "face": "(0001)", "cells_in_the_ending": 1, "outer_planes_before_relaxing": "Mg, Mg at 2.6 Å", "note": "The lattice lengths are the unstrained crystal's, and the bare levels the strained film's.", "bare_work_function_eV": 3.85}, "fit": "15 cells of Mg(0001) on 8 of AgLaOS(001), with [25-70] along [110], in 131.4 Å² and 203 atoms; the film is strained by +3.2% and −0.7% in the plane and −0.5% along its normal", "values": {"electron_barrier_eV": 1.02, "hole_barrier_eV": 1.38, "work_of_separation_J_per_m2": 1.62, "shortest_distance_across_A": 2.43, "interface_dipole_eV": null}, "standard_errors": {}, "definitions": {"electron_barrier_eV": "The substrate's conduction edge less the Fermi level.", "hole_barrier_eV": "The Fermi level less the substrate's valence edge.", "work_of_separation_J_per_m2": "The energy to part the interface into two relaxed slabs, with the film still strained.", "shortest_distance_across_A": "The shortest distance between an atom of the substrate and one of the film.", "interface_dipole_eV": "How far joining raises the film's levels against the substrate's, from where a common vacuum level puts them."}, "search": ["the learned potential PET-MAD, with D3's dispersion, relaxed 32 placings, and has a work of separation of 1.83 J/m² for this one, against its own bare slabs", "AgLaOS ends, before relaxing and in one cell of its face, in Ag, S at 1.7 Å (the cut goes through a plane of Ag₂, and leaves it partly filled, with Ag)", "Mg ends, before relaxing and in one cell of its face, in Mg, Mg at 2.6 Å"], "other_endings": [], "bonding": "shortest distance across 2.43 Å (Mg–S, the film's atom first); contacts within 1.17 times their covalent radii and 0.7 Å of both atoms' shortest: Mg–S 6.1 per nm² at 2.43–2.62 Å, Mg–Ag 22.8 per nm² at 2.67–3.21 Å", "structure": {"cell_A": [[8.104, 8.104, 0.0], [-8.104, 8.104, 0.0], [0.0, 0.0, 43.2]], "symbols": "Ag S La O O La S Ag Ag S La O O La S Ag Ag S La O O La S Ag Ag S La O O La S Ag Ag S La O O La S Ag Ag S La O O La S Ag Ag S La O O La S Ag Ag S La O O La S Ag Ag S La O O La S Ag Ag S La O O La S Ag Ag S La O O La S Ag Ag S La O O La S Ag Ag S La O O La S Ag Ag S La O O La S Ag Ag S La O O La S Ag Ag S La O O La S Ag Mg Mg Mg Mg Mg Mg Mg Mg Mg Mg Mg Mg Mg Mg Mg Mg Mg Mg Mg Mg Mg Mg Mg Mg Mg Mg Mg Mg Mg Mg Mg Mg Mg Mg Mg Mg Mg Mg Mg Mg Mg Mg Mg Mg Mg Mg Mg Mg Mg Mg Mg Mg Mg Mg Mg Mg Mg Mg Mg Mg Mg Mg Mg Mg Mg Mg Mg Mg Mg Mg Mg Mg Mg Mg Mg", "substrate_atoms": 128, "positions_from_the_learned_potential_A": [[4.05, 12.15, 6.66], [-4.06, 6.07, 7.86], [-2.03, 4.05, 9.51], [4.05, 12.16, 10.7], [-2.03, 6.08, 10.73], [-4.05, 6.08, 11.95], [-2.03, 4.05, 13.49], [-4.05, 4.05, 15.23], [-2.03, 6.08, 15.23], [-4.05, 6.08, 16.97], [-2.03, 4.05, 18.5], [-4.05, 4.06, 19.72], [-2.02, 6.09, 19.73], [-4.04, 6.07, 20.97], [-1.93, 4.19, 22.47], [0.18, 4.48, 24.22], [-4.05, 8.1, 6.66], [-4.06, 10.12, 7.86], [-2.03, 8.1, 9.51], [-4.05, 8.1, 10.7], [-2.03, 10.13, 10.73], [-4.05, 10.13, 11.95], [-2.03, 8.1, 13.49], [-4.05, 8.1, 15.23], [-2.03, 10.13, 15.23], [-4.05, 10.13, 16.97], [-2.03, 8.1, 18.5], [-4.04, 8.1, 19.74], [-2.02, 10.12, 19.72], [-4.03, 10.14, 20.97], [-2.15, 8.11, 22.74], [0.17, 11.51, 24.27], [0.0, 16.2, 6.66], [-0.01, 2.02, 7.86], [-6.08, 8.1, 9.51], [8.1, 8.1, 10.7], [2.03, 2.03, 10.73], [0.0, 2.03, 11.95], [-6.08, 8.1, 13.49], [0.0, 0.0, 15.23], [2.03, 2.03, 15.23], [0.0, 2.03, 16.97], [-6.08, 8.1, 18.5], [8.1, 8.11, 19.77], [-6.08, 10.12, 19.73], [-0.01, 2.05, 20.96], [-5.96, 8.08, 22.59], [1.71, 1.92, 24.26], [0.0, 4.05, 6.66], [-0.01, 6.07, 7.86], [2.02, 4.05, 9.51], [-0.0, 4.05, 10.7], [2.03, 6.08, 10.73], [0.0, 6.08, 11.95], [2.03, 4.05, 13.49], [0.0, 4.05, 15.23], [2.03, 6.08, 15.23], [0.0, 6.08, 16.97], [2.03, 4.05, 18.5], [0.01, 4.04, 19.7], [2.03, 6.08, 19.73], [0.0, 6.06, 20.95], [2.06, 3.98, 22.46], [3.0, 5.37, 24.35], [0.0, 8.1, 6.66], [-0.01, 10.12, 7.86], [2.02, 8.1, 9.51], [-0.0, 8.1, 10.7], [2.03, 10.13, 10.73], [-0.0, 10.13, 11.95], [2.03, 8.1, 13.49], [0.0, 8.1, 15.23], [2.03, 10.13, 15.23], [-0.0, 10.13, 16.97], [2.03, 8.1, 18.5], [-0.0, 8.1, 19.74], [2.03, 10.14, 19.73], [-0.0, 10.16, 20.94], [1.82, 8.08, 22.61], [3.19, 11.1, 24.49], [0.0, 12.15, 6.66], [-0.01, 14.18, 7.86], [2.02, 12.16, 9.51], [-0.0, 12.16, 10.7], [2.03, 14.18, 10.73], [0.0, 14.18, 11.95], [2.03, 12.16, 13.49], [0.0, 12.16, 15.23], [2.03, 14.18, 15.23], [0.0, 14.18, 16.97], [2.03, 12.16, 18.5], [0.01, 12.17, 19.7], [-6.08, 6.08, 19.74], [-0.01, 14.16, 20.96], [2.03, 12.2, 22.52], [1.57, 14.24, 24.26], [-4.05, 12.15, 6.66], [4.04, 6.07, 7.86], [-2.03, 12.16, 9.51], [4.05, 4.05, 10.7], [6.08, 6.08, 10.73], [4.05, 6.08, 11.95], [-2.03, 12.16, 13.49], [4.05, 4.05, 15.23], [6.08, 6.08, 15.23], [4.05, 6.08, 16.97], [-2.03, 12.16, 18.5], [-4.05, 12.16, 19.71], [6.08, 6.09, 19.72], [4.06, 6.05, 20.95], [-1.93, 12.07, 22.36], [-2.26, 13.15, 24.52], [4.05, 8.1, 6.66], [4.04, 10.12, 7.86], [6.08, 8.1, 9.51], [4.05, 8.1, 10.7], [6.08, 10.13, 10.73], [4.05, 10.13, 11.95], [6.08, 8.1, 13.49], [4.05, 8.1, 15.23], [-2.03, 2.03, 15.23], [4.05, 10.13, 16.97], [6.08, 8.1, 18.5], [4.05, 8.11, 19.75], [-2.03, 2.03, 19.73], [4.05, 10.16, 20.95], [5.86, 8.16, 22.61], [-2.07, 2.49, 24.27], [-0.17, 3.28, 36.54], [-0.17, 5.13, 33.94], [-0.17, 3.28, 31.36], [-0.16, 5.11, 28.77], [-0.13, 2.55, 26.28], [-1.79, 5.98, 36.54], [-1.79, 7.83, 33.94], [-1.79, 5.98, 31.36], [-1.52, 7.84, 27.5], [-1.97, 5.03, 25.79], [-3.41, 8.68, 36.54], [-3.41, 10.53, 33.94], [-3.41, 8.68, 31.36], [-3.34, 10.44, 28.73], [-4.02, 8.08, 24.33], [6.31, 8.68, 36.54], [-1.79, 2.43, 33.94], [6.32, 8.68, 31.36], [-1.77, 2.48, 28.9], [6.97, 7.89, 24.77], [4.69, 11.38, 36.54], [-3.41, 5.13, 33.94], [4.7, 11.38, 31.36], [-3.26, 5.17, 28.76], [4.71, 9.89, 26.47], [-5.03, 5.98, 36.54], [-5.03, 7.83, 33.94], [-5.03, 5.98, 31.36], [-4.84, 7.77, 28.74], [-5.01, 5.23, 26.33], [-6.65, 8.68, 36.54], [1.45, 2.43, 33.94], [-6.65, 8.68, 31.36], [1.53, 2.32, 28.81], [-6.46, 8.11, 26.24], [4.69, 5.98, 36.54], [4.69, 7.83, 33.94], [4.7, 5.98, 31.36], [4.64, 7.94, 28.9], [4.54, 6.33, 26.43], [3.07, 8.68, 36.54], [3.07, 10.53, 33.94], [3.07, 8.68, 31.36], [3.02, 10.68, 28.84], [3.75, 8.21, 24.09], [1.45, 11.38, 36.54], [1.45, 13.24, 33.94], [1.45, 11.38, 31.36], [1.43, 13.36, 28.89], [1.39, 9.93, 26.26], [-0.17, 14.08, 36.54], [-0.17, 15.94, 33.94], [-0.17, 14.08, 31.36], [7.78, 7.85, 28.55], [-0.15, 13.47, 26.3], [1.45, 5.98, 36.54], [1.45, 7.83, 33.94], [1.45, 5.98, 31.36], [1.48, 7.9, 28.74], [1.17, 6.12, 26.25], [-0.17, 8.68, 36.54], [-0.17, 10.53, 33.94], [-0.17, 8.68, 31.36], [-0.19, 10.6, 28.81], [-0.2, 8.15, 24.2], [-1.79, 11.38, 36.54], [-1.79, 13.24, 33.94], [-1.79, 11.38, 31.36], [-1.89, 13.22, 28.8], [-1.77, 10.72, 26.05], [3.07, 3.28, 36.54], [3.07, 5.13, 33.94], [3.07, 3.28, 31.36], [3.02, 5.1, 28.79], [3.17, 3.19, 26.18]], "relaxed_positions_A": [[4.05, 12.15, 6.66], [-4.06, 6.07, 7.86], [-2.03, 4.05, 9.51], [4.05, 12.16, 10.7], [-2.03, 6.08, 10.73], [-4.05, 6.08, 11.95], [-2.03, 4.05, 13.49], [-4.05, 4.05, 15.23], [-2.03, 6.08, 15.23], [-4.05, 6.08, 16.97], [-2.03, 4.05, 18.5], [-4.05, 4.06, 19.73], [-2.03, 6.08, 19.73], [-4.05, 6.08, 20.97], [-1.98, 4.22, 22.56], [0.25, 4.4, 24.23], [-4.05, 8.1, 6.66], [-4.06, 10.12, 7.86], [-2.03, 8.1, 9.51], [-4.05, 8.1, 10.7], [-2.03, 10.13, 10.73], [-4.05, 10.13, 11.95], [-2.03, 8.1, 13.49], [-4.05, 8.1, 15.23], [-2.03, 10.13, 15.23], [-4.05, 10.13, 16.97], [-2.03, 8.1, 18.5], [-4.04, 8.11, 19.74], [-2.03, 10.12, 19.71], [-4.03, 10.14, 20.97], [-2.11, 8.09, 22.74], [0.17, 11.55, 24.27], [0.0, 16.2, 6.66], [-0.01, 2.02, 7.86], [-6.08, 8.1, 9.51], [8.1, 8.1, 10.7], [2.03, 2.03, 10.73], [0.0, 2.03, 11.95], [-6.08, 8.1, 13.49], [0.0, 0.0, 15.23], [2.03, 2.03, 15.23], [0.0, 2.03, 16.97], [-6.08, 8.1, 18.5], [8.09, 8.11, 19.77], [-6.08, 10.12, 19.73], [0.0, 2.04, 20.97], [-5.94, 8.08, 22.62], [1.77, 1.96, 24.27], [0.0, 4.05, 6.66], [-0.01, 6.07, 7.86], [2.02, 4.05, 9.51], [-0.0, 4.05, 10.7], [2.03, 6.08, 10.73], [0.0, 6.08, 11.95], [2.03, 4.05, 13.49], [0.0, 4.05, 15.23], [2.03, 6.08, 15.23], [0.0, 6.08, 16.97], [2.03, 4.05, 18.5], [-0.0, 4.04, 19.72], [2.03, 6.08, 19.72], [0.01, 6.07, 20.95], [2.05, 3.98, 22.43], [2.98, 5.28, 24.41], [0.0, 8.1, 6.66], [-0.01, 10.12, 7.86], [2.02, 8.1, 9.51], [-0.0, 8.1, 10.7], [2.03, 10.13, 10.73], [0.0, 10.13, 11.95], [2.03, 8.1, 13.49], [0.0, 8.1, 15.23], [2.03, 10.13, 15.23], [0.0, 10.13, 16.97], [2.03, 8.1, 18.5], [-0.01, 8.1, 19.74], [2.03, 10.13, 19.72], [-0.01, 10.16, 20.95], [1.84, 8.09, 22.61], [3.24, 11.38, 24.61], [0.0, 12.15, 6.66], [-0.01, 14.18, 7.86], [2.02, 12.16, 9.51], [-0.0, 12.16, 10.7], [2.03, 14.18, 10.73], [0.0, 14.18, 11.95], [2.03, 12.16, 13.49], [0.0, 12.16, 15.23], [2.03, 14.18, 15.23], [0.0, 14.18, 16.97], [2.03, 12.16, 18.5], [0.01, 12.17, 19.69], [-6.08, 6.09, 19.74], [-0.01, 14.15, 20.98], [2.01, 12.16, 22.48], [1.72, 14.18, 24.29], [-4.05, 12.15, 6.66], [4.04, 6.07, 7.86], [-2.03, 12.16, 9.51], [4.05, 4.05, 10.7], [6.08, 6.08, 10.73], [4.05, 6.08, 11.95], [-2.03, 12.16, 13.49], [4.05, 4.05, 15.23], [6.08, 6.08, 15.23], [4.05, 6.08, 16.97], [-2.03, 12.16, 18.5], [-4.05, 12.16, 19.71], [6.08, 6.1, 19.72], [4.06, 6.05, 20.96], [-1.94, 12.13, 22.37], [-2.27, 13.07, 24.62], [4.05, 8.1, 6.66], [4.04, 10.12, 7.86], [6.08, 8.1, 9.51], [4.05, 8.1, 10.7], [6.08, 10.13, 10.73], [4.05, 10.13, 11.95], [6.08, 8.1, 13.49], [4.05, 8.1, 15.23], [-2.03, 2.03, 15.23], [4.05, 10.13, 16.97], [6.08, 8.1, 18.5], [4.05, 8.11, 19.76], [-2.03, 2.03, 19.75], [4.03, 10.16, 20.95], [5.86, 8.19, 22.68], [-2.04, 2.31, 24.24], [-0.16, 3.2, 36.63], [-0.16, 5.06, 34.03], [-0.16, 3.2, 31.45], [-0.16, 5.07, 28.85], [-0.19, 2.68, 26.32], [-1.78, 5.9, 36.63], [-1.78, 7.76, 34.03], [-1.78, 5.9, 31.45], [-1.65, 7.7, 27.46], [-2.25, 5.12, 24.94], [-3.4, 8.61, 36.63], [-3.4, 10.46, 34.03], [-3.4, 8.6, 31.45], [-3.32, 10.37, 28.83], [-3.98, 8.14, 24.37], [6.32, 8.61, 36.63], [-1.78, 2.36, 34.03], [6.32, 8.6, 31.45], [-1.75, 2.4, 28.99], [6.87, 7.81, 24.93], [4.7, 11.31, 36.63], [-3.4, 5.06, 34.03], [4.7, 11.31, 31.45], [-3.25, 5.1, 28.88], [4.68, 9.97, 26.51], [-5.02, 5.9, 36.63], [-5.02, 7.76, 34.03], [-5.02, 5.9, 31.45], [-4.89, 7.72, 28.84], [-4.87, 5.48, 26.44], [-6.64, 8.61, 36.63], [1.46, 2.36, 34.03], [-6.64, 8.6, 31.45], [1.52, 2.28, 28.86], [-6.48, 8.18, 26.26], [4.7, 5.9, 36.63], [4.7, 7.76, 34.03], [4.7, 5.9, 31.45], [4.66, 7.9, 28.94], [4.45, 6.29, 26.47], [3.08, 8.61, 36.63], [3.08, 10.46, 34.03], [3.08, 8.6, 31.45], [3.03, 10.61, 28.93], [3.71, 8.22, 24.17], [1.46, 11.31, 36.63], [1.46, 13.16, 34.03], [1.46, 11.31, 31.45], [1.45, 13.25, 28.96], [1.41, 10.02, 26.28], [-0.16, 14.01, 36.63], [-0.16, 15.86, 34.03], [-0.16, 14.01, 31.45], [7.83, 7.79, 28.66], [-0.07, 13.44, 26.34], [1.46, 5.9, 36.63], [1.46, 7.76, 34.03], [1.46, 5.9, 31.45], [1.46, 7.85, 28.76], [1.06, 6.07, 26.26], [-0.16, 8.61, 36.63], [-0.16, 10.46, 34.03], [-0.16, 8.6, 31.45], [-0.19, 10.52, 28.89], [-0.14, 8.21, 24.22], [-1.78, 11.31, 36.63], [-1.78, 13.16, 34.03], [-1.78, 11.31, 31.45], [-1.87, 13.15, 28.84], [-1.74, 10.68, 26.08], [3.08, 3.2, 36.63], [3.08, 5.06, 34.03], [3.08, 3.2, 31.45], [3.01, 5.05, 28.86], [3.25, 3.12, 26.24]], "largest_force_eV_per_A": 0.068}, "notes_on_the_results": {"warnings": ["AgLaOS's bare levels, and so the dipole, are those of its partly filled plane, and may be far from a real surface's. So may the line-up, where the crystals hardly bond.", "The joined cell has rearranged, moving an atom of Ag in AgLaOS by 2.8 Å and an atom of Mg in Mg by 2.2 Å, and another search could end elsewhere.", "The crystals have begun to react or mix, and the values include that. These atoms have lost at least half of their shortest bonds to their own crystal, and are bonded to the other: 3 S of AgLaOS (from Ag to Mg) and 3 Ag of AgLaOS (from S to Mg).", "Alone, the slab of AgLaOS has rearranged, moving an atom of Ag by 2.8 Å. Its bare levels are that slab's, and the work is measured against it.", "The method joins the film to the table's slab again only where under 0.5 J/m² of work is left, so this joined cell is the search's own, and may not be the lowest. A lower one would have a higher work, and could have another line-up and dipole.", "The comparison with measurements had each search's own bare slabs and joined cell, so it doesn't test a work that is found this way."], "why_null": "Values of bare_ionisation_energy_eV, bare_electron_affinity_eV and interface_dipole_eV that aren't known to be sound are left out."}, "run_times": ["structure search with the learned potential PET-MAD and D3 (203 atoms): 545 s on 16 vCPUs (AMD EPYC).", "r²SCAN+rVV10 potentials and edges of a bulk crystal in our DFT code (8 atoms): 13 s on 16 vCPUs (Intel Xeon).", "HSE06 band edges of a bulk crystal in our DFT code (8 atoms): 17 s on 16 vCPUs (Intel Xeon).", "r²SCAN+rVV10 relaxation of a slab in our DFT code, 3 runs (75 to 203 atoms): 42 to 878 s each on 16 vCPUs (AMD EPYC, Intel Xeon).", "r²SCAN+rVV10 single point of a slab in our DFT code (203 atoms): 437 s on 60 vCPUs (Intel Xeon).", "r²SCAN+rVV10 single point of a slab in our DFT code, 2 runs (75 to 128 atoms): 59 to 342 s each on 16 vCPUs (AMD EPYC, Intel Xeon).", "r²SCAN+rVV10 single point of the table's slab in our DFT code (128 atoms): 374 s on 16 vCPUs (AMD EPYC).", "HSE06 band edges of AgLaOS, at listed points and over the zone, in our DFT code (8 atoms): 15 s on 16 vCPUs (Intel Xeon)."]}